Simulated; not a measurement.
{"series": "Adsorption of MeOH on fluorinated crystalline oxides, beyond DFT", "what_changes": "the oxide", "about": "These values are gathered from the members' own records, and the series may have further members that aren't given here. A pair of members is compared in the methods that have both. The methods disagree on it if two put it in opposite orders, each by more than any stated margin, and it's otherwise too close to tell if one is within that margin. Signs are counted likewise. A percentage is null where the mean size is within the margin. Agreement between methods doesn't show that they're right.", "quantities": [{"quantity": "adsorption energy, in eV", "methods_and_checks": ["Plane-wave PAW DFT, with one adsorbate in a periodic slab's cell. A learned potential proposed the poses, r²SCAN+rVV10 relaxed the best, and the other functionals took its lowest structure, which they relaxed again on metals and left as it was elsewhere, so another form may be lower in them. Each value is for the lowest structure found in which the adsorbate stays whole, counted from the clean slab and the free adsorbate, and is negative for binding. A member that reacted in every start, or in effect in its lowest structure, is missing. Reactions weren't searched for and no barrier was calculated, so a member with no remark on a lower product may be only metastable too. Members can also differ in their cell, as each one's coverage shows, and unlike surfaces in their slab's thickness and in how fully they're ended. The methods beyond DFT are single points on r²SCAN+rVV10's structures. The RPA takes the whole slab and PBEsol's orbitals, and rSE adds renormalised single excitations. A CCSD(T)-corrected value is RPA+rSE's on the slab, or failing that r²SCAN+rVV10's, plus CCSD(T)'s difference from it on a capped cluster."], "members": [{"member": "fluorinated α-Al₂O₃(0001), with 15.3 bridging F per nm²", "note": "0.7 per nm²; no bond to the surface; in r²SCAN+rVV10 its class is unchecked against measurements; in RPA+rSE its class is unchecked against measurements", "RPA+rSE": -0.22, "RPA": -0.16, "r²SCAN+rVV10": -0.25, "rev-vdW-DF2": -0.19, "RPBE-D3": -0.19, "HSE06-D3": -0.23, "ωB97M-V": -0.25}, {"member": "fluorinated monoclinic HfO₂(-111), with 18.3 F per nm²", "note": "0.8 per nm²; O bonded to the surface's Hf at 2.24 Å, hydrogen-bonded, with 1 Hf–F bond of the slab opened; counted from a metastable form of the clean slab; in r²SCAN+rVV10 its class is unchecked against measurements; in RPA+rSE its class is unchecked against measurements", "RPA+rSE": -1.32, "RPA": -1.26, "r²SCAN+rVV10": -1.34, "rev-vdW-DF2": -1.13, "RPBE-D3": -0.87, "HSE06-D3": -1.3, "ωB97M-V": -1.33}], "agreement": {"margin": 0.05, "all methods": {"on_each_member's_sign": {"agree": 2, "disagree": 0}, "on_each_pair's_order": {"agree": 1, "disagree": 0}}, "RPA against RPA+rSE": {"on_each_member's_sign": {"agree": 2, "disagree": 0}, "on_each_pair's_order": {"agree": 1, "disagree": 0}, "mean_difference": 0.06, "mean_absolute_difference_as_percent_of_the_mean_size": 7.8, "mean_absolute_difference_in_changes_between_members_as_percent_of_their_mean_size": 0.0}, "r²SCAN+rVV10 against RPA+rSE": {"on_each_member's_sign": {"agree": 2, "disagree": 0}, "on_each_pair's_order": {"agree": 1, "disagree": 0}, "mean_difference": -0.025, "mean_absolute_difference_as_percent_of_the_mean_size": 3.2, "mean_absolute_difference_in_changes_between_members_as_percent_of_their_mean_size": 0.9}, "rev-vdW-DF2 against RPA+rSE": {"on_each_member's_sign": {"agree": 2, "disagree": 0}, "on_each_pair's_order": {"agree": 1, "disagree": 0}, "mean_difference": 0.11, "mean_absolute_difference_as_percent_of_the_mean_size": 14.3, "mean_absolute_difference_in_changes_between_members_as_percent_of_their_mean_size": 14.5}, "RPBE-D3 against RPA+rSE": {"on_each_member's_sign": {"agree": 2, "disagree": 0}, "on_each_pair's_order": {"agree": 1, "disagree": 0}, "mean_difference": 0.24, "mean_absolute_difference_as_percent_of_the_mean_size": 31.2, "mean_absolute_difference_in_changes_between_members_as_percent_of_their_mean_size": 38.2}, "HSE06-D3 against RPA+rSE": {"on_each_member's_sign": {"agree": 2, "disagree": 0}, "on_each_pair's_order": {"agree": 1, "disagree": 0}, "mean_difference": 0.005, "mean_absolute_difference_as_percent_of_the_mean_size": 1.9, "mean_absolute_difference_in_changes_between_members_as_percent_of_their_mean_size": 2.7}, "ωB97M-V against RPA+rSE": {"on_each_member's_sign": {"agree": 2, "disagree": 0}, "on_each_pair's_order": {"agree": 1, "disagree": 0}, "mean_difference": -0.02, "mean_absolute_difference_as_percent_of_the_mean_size": 2.6, "mean_absolute_difference_in_changes_between_members_as_percent_of_their_mean_size": 1.8}}}]}